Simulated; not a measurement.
{"reaction": "MnCp2 + CH3OH → Mn(CH3O)Cp + CpH", "what": "Protolysis in the gas: the CH3O of CH3OH takes the place of Cp on Mn, and that leaves with its H.", "abbreviations": {"CpH": "cyclopentadiene, C5H6", "Cp": "cyclopentadienyl, C5H5"}, "about": "One reaction of two uncharged molecules in the gas. The first is a precursor for atomic layer or chemical vapour deposition, a fragment of one or the product of its earlier exchanges, and the other a co-reactant, etchant, by-product or radical that it may meet. Such reactions run where doses overlap, and are only analogues of those on a surface. The reaction was listed by rule, so the same pair may react faster in another way, and its molecules may never have been made. Each is taken as a monomer, though some, such as BH3 and many of Al's, dimerise. Formulas show which atoms are joined, and no multiple bonds.", "method": {"program": "PySCF 2.15.1, in Gaussian basis sets with density fitting. Elements beyond Kr have scalar-relativistic core potentials, and lighter ones no relativity.", "search": "The learned potential OrbMol-v2 searched each molecule's shapes, conformers and spins. It sought the path from random guesses with the bonds half made, and by drawing the free molecules together, and followed each saddle down on both sides. Isomers of one complex are taken to interconvert freely.", "structures": "The lowest few forms of each molecule and the lowest path's saddles were relaxed in ωB97X-D3(BJ), in def2-TZVP with def2-SVP on C and H. So were that path's intermediates, and the reactants' complex and the deepest one where the potential binds them by over 34 kJ/mol, in one whole spin. That functional also gave the harmonic vibrations (by finite differences), the dipoles, the Mayer bond orders and the Hirshfeld charges, whose free atoms are spherical, spin-restricted Hartree–Fock ones.", "energies": "Single points on those structures in def2-TZVPD, with no counterpoise correction. ωB97M-V is the main method, and each molecule has the spin that is lowest in it. Open shells are unrestricted, and so is a singlet saddle, pair's complex or molecule with a partly filled d shell, where ωB97X-D3(BJ) finds that lower. Those states were tested for stability only in that functional, from which the others start. The d⁰ molecules of Cr, Ru and Os were tested too, unless a doubt says otherwise, but are taken as open shells only where all four functionals prefer that by 8 kJ/mol or more, since exact exchange favours it. Other singlet molecules are restricted and untested. r²SCAN has no exact exchange, and usually puts barriers too low. Spin–orbit coupling is left out, but for the levels of free O, OH and halogen atoms, which are from separate first-order PBE0 runs in our DFT code.", "thermal_terms": "Ideal gases at 1 bar, of rigid rotors with unscaled harmonic vibrations, each in one conformer. The entropy of modes under about 100 cm⁻¹ is damped by Grimme's formula. All the methods share these terms.", "rates": "Transition-state theory from the free reactants over each saddle, with Eckart's tunnelling. That is in series with their meeting, as hard spheres 5 Å across, and with the products' parting, by detailed balance with such a meeting (or for a single product, with its falling apart at kT/h). They're forward rates, in the limit of high pressure, with any complex in a steady state. An error of 10 kJ/mol changes one eightfold at 300 °C. The shared entropies' error can be tenfold too, and isn't in the spread."}, "known_errors": ["Against measurements on small molecules, ωB97M-V missed three of our five marks. Its reaction enthalpies are off by 7 kJ/mol on average (8%) in 27 cases with no transition metal, which passed, and by 20 (24%) in 14 with one, which missed. Its 16 rates of abstraction are off threefold on average, which passed. Its 12 other rates are off twentyfold, and their changes between like cases by 106%, which missed. The worst are its only two of transition metals: Ti(NMe2)4 with NH3 is ten million times too slow, for no known reason, and Fe(CO)4 with H2, which changes spin, 20,000 times too fast. Its 20 activation energies are off by 7 kJ/mol (42%), which missed. In that order CCSD(T), which lacks that Ti case, is off by 6%, 16%, elevenfold, eightfold and 21%. Four more cases have no calculated rate. Nearly all the rates are of silanes and germanes, and none is of Mo, W, Ru, Rh or Ir, nor of an exchange between centres, a silylation, an addition to an oxo or a transfer of O.", "In 47 random cases with a rate, most of them small, a separate search from other random starts gave one over ten times higher in 1 (2%), by 300,000 times, and over ten times lower in 2.", "DFT refines only the potential's lowest saddle for a stage, unless that fails. "], "molecules": {"MnCp2": {"spin": "sextet", "other_spins_over_it_kJ_mol": {"doublet": {"ωB97M-V": 12.3, "PW6B95-D3(BJ)": 16.5, "PBE0-D3(BJ)": 40.4, "r²SCAN-D4": -11.2}}, "reacting_bonds": ["Mn–C 2.39 Å, order 0.28; summed over that group's 5 donor atoms, 1.41"], "charges_e": ["Mn +0.37"], "dipole_D": 0.06, "symmetry_number": 10}, "CH3OH": {"spin": "singlet", "reacting_bonds": ["H–O 0.96 Å, order 0.98"], "dipole_D": 1.78, "symmetry_number": 1}, "Mn(CH3O)Cp": {"spin": "sextet", "reacting_bonds": ["Mn–O 1.83 Å, order 0.83"], "charges_e": ["Mn +0.46"], "dipole_D": 1.24, "symmetry_number": 1}, "CpH": {"spin": "singlet", "reacting_bonds": ["H–C 1.11 Å, order 0.92"], "dipole_D": 0.49, "symmetry_number": 2}}, "reaction_enthalpy_at_298_K_kJ_mol": {"ωB97M-V": 46.7, "PW6B95-D3(BJ)": 47.4, "PBE0-D3(BJ)": 42.7, "r²SCAN-D4": 35.6, "range": "11.8 kJ/mol, 27% of their mean size", "signs": "agree"}, "of_which_zero_point_kJ_mol": -1.3, "reaction_entropy_at_298_K_J_mol_K": 30.2, "ωB97M-V_reaction_free_energy_at_1_bar_kJ_mol": {"100 °C": 35.6, "200 °C": 32.9, "300 °C": 30.4, "400 °C": 28.0}, "paths": [{"whole_spin": "sextet", "tries": 184, "path": "The lowest found. A lower one may exist.", "stages": [{"saddle_between": "the reactants' complex and the products' complex, by descents on the potential, whose saddle is like this one", "imaginary_mode_cm-1": "959i", "enthalpy_over_the_free_reactants_at_298_K_kJ_mol": {"ωB97M-V": 29.8, "PW6B95-D3(BJ)": 33.7, "PBE0-D3(BJ)": 16.9, "r²SCAN-D4": 4.6, "range": "29.1 kJ/mol, 137% of their mean size", "signs": "agree"}, "of_which_zero_point_kJ_mol": -8.7, "entropy_at_298_K_J_mol_K": -151.5, "parting": ["Mn–C 2.52 Å, order 0.22; summed over that group's 5 donor atoms, 0.61", "H–O 1.37 Å, order 0.28"], "forming": ["Mn–O 1.98 Å, order 0.52", "H–C 1.29 Å, order 0.59"], "charge_on_the_first_reactants_atoms_e": 0.11, "spin_on_them": 4.89, "structure_Å": "Mn 0.00 0.00 0.00; C 1.67 -1.62 -0.44; H 2.30 -1.53 -1.33; C 1.97 -1.07 0.84; H 2.85 -0.49 1.10; C 0.91 -1.45 1.73; H 0.85 -1.19 2.79; C -0.02 -2.22 1.00; H -0.95 -2.65 1.39; C 0.43 -2.32 -0.35; H -0.05 -2.87 -1.15; C -0.70 1.91 -2.11; H -1.46 1.60 -2.83; C 0.58 1.40 -2.01; H 1.03 0.65 -2.67; C 1.26 2.08 -0.91; H 2.30 1.91 -0.61; C 0.39 2.99 -0.36; H 0.60 3.65 0.48; C -0.91 2.86 -1.02; H -1.63 3.67 -1.08; C -1.95 1.21 1.91; H -1.64 0.40 2.59; H -1.43 2.14 2.23; H -3.04 1.37 2.05; O -1.67 0.90 0.57; H -1.44 2.01 -0.20"}], "lowest_complexes_found": [{"what": "the products' complex", "enthalpy_over_the_free_reactants_at_298_K_kJ_mol": {"ωB97M-V": 9.0, "PW6B95-D3(BJ)": 14.0, "PBE0-D3(BJ)": 9.2, "r²SCAN-D4": -1.1, "range": "15.1 kJ/mol, 181% of their mean size", "signs": "too near zero to tell"}, "entropy_at_298_K_J_mol_K": -132.6, "parting": ["Mn–C 2.70 Å, order 0.12; summed over that group's 5 donor atoms, 0.39", "H–O 2.21 Å, order 0.02"], "forming": ["Mn–O 1.88 Å, order 0.75", "H–C 1.11 Å, order 0.89"], "charge_on_the_first_reactants_atoms_e": 0.26, "spin_on_them": 4.84}]}], "rates": {"°C": [100, 200, 300, 400], "log10_rate_constant_cm3_per_molecule_and_s": {"ωB97M-V": [-18.6, -17.5, -16.9, -16.3], "PW6B95-D3(BJ)": [-19.1, -18.0, -17.2, -16.7], "PBE0-D3(BJ)": [-16.8, -16.1, -15.7, -15.3], "r²SCAN-D4": [-15.0, -14.8, -14.6, -14.4], "range": [4.1, 3.2, 2.6, 2.3]}, "ωB97M-V_log10_chance_per_collision": [-9.2, -8.2, -7.6, -7.1], "ωB97M-V_limited_at_300_°C_by": "a saddle", "ωB97M-V_tunnelling_factor_at_the_highest_saddle": [1.0, 1.0, 1.0, 1.0]}, "doubts": ["Some of these results are doubtful; see the notes after them."], "notes_on_the_results": {"doubts": ["MnCp2 is lower as a doublet in r²SCAN-D4 (11 kJ/mol), but every method's values are for the sextet."]}, "run_times": ["search over shapes, conformers and spins, with the learned potential OrbMol-v2, 4 runs (6 to 21 atoms): 12 to 201 s each on 4 vCPUs (AMD EPYC, Intel Xeon).", "ωB97X-D3(BJ) relaxations and vibrations, and single points in four functionals, in PySCF, 2 runs (16 to 21 atoms): 3,041 to 6,559 s each on 8 vCPUs (AMD EPYC, Intel Xeon).", "ωB97X-D3(BJ) relaxations and vibrations, and single points in four functionals, in PySCF, 2 runs (6 to 11 atoms): 31 to 154 s each on 4 vCPUs (AMD EPYC).", "search for a reaction's path, with the learned potential OrbMol-v2, 2 runs (27 atoms): 1,349 to 1,647 s each on 16 vCPUs (AMD EPYC).", "ωB97X-D3(BJ) saddle search and vibrations, and single points in four functionals, in PySCF (27 atoms): 4,637 s on 16 vCPUs (AMD EPYC).", "ωB97X-D3(BJ) relaxation of a complex, its vibrations, and single points in four functionals, in PySCF (27 atoms): 3,597 s on 16 vCPUs (AMD EPYC)."]}